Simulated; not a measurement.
{"material": "P-3m1 SrMg₂Bi₂(0001) on P4/nmm LaCuOS(101)", "family": "junctions of semiconductors and insulators", "design": {"substrate": "LaCuOS", "film": "SrMg2Bi2", "fit": 1}, "method": "One abrupt interface between two stoichiometric slabs in vacuum, at 0 K, with the film strained to the substrate. Indices are on the axes of each space group's standard setting. Each crystal was relaxed beforehand in r²SCAN+rVV10 in VASP. The learned potential PET-MAD ranked its faces and endings, and with D3 chose the arrangement, and but for magnetic metals and some other magnets set the film's thinning and inner displacements and each slab's far face, which DFT holds as they are. r²SCAN+rVV10 in our DFT code (PAW, 480 eV, dipole correction) relaxed up to 6 Å on each side of the interface, and the same atoms of each slab alone, for up to three pairs of endings. The values are those of the pair with the highest work of separation less the cost of its two cuts, which is the potential's less what the bare slabs gain in DFT. Band edges are those of the unstrained bulk crystals in HSE06, plus any spin–orbit shift, lined up by the atoms' potentials in each slab's middle, and followed to the interface along any field there. The spin–orbit shifts of SrMg₂Bi₂ are HSE06's own, on that build. They're how far the whole zone's edges move, against the mean potential, when the coupling is turned on. The spin–orbit shifts of LaCuOS are from r²SCAN in VASP.", "check_against_measurements": {"summary": "The valence offsets were compared with published measurements on 103 pairs, whatever face was measured, and the conduction offsets on 40, many of them derived from measured gaps. They were 0.91 and 0.93 eV off (root mean square). Half of the valence offsets were within 0.38 eV, but 19 missed by over 1 eV, and the worst by 3.9 eV. Sorted afterwards, those with a face that is said to be made neutral by a partly filled plane, or with a warning of a field, did no better than predicting no change, and those with a gap of over 6 eV were about 1.2 eV off. The work and the dipole are unchecked. About a fifth of the library was added after this comparison: most of its magnets, ordered alloys and semimetals, every crystal of over 24 atoms, and those with Pr, Nd or a noble gas.", "properties": {"valence offset": {"bar": "missed, with a mean error in a change of 0.92 eV, against a bar of 0.35 and 1.76 for predicting no change", "least_change_taken_as_resolved": "0.95 eV"}, "conduction offset": {"bar": "missed, with a mean error in a change of 0.70 eV, against a bar of 0.35 and 1.42 for predicting no change", "least_change_taken_as_resolved": "0.95 eV"}}}, "warnings": ["Nothing tests how far the two crystals would react in time, or whether this interface could be grown. Other faces, endings or oxygen contents can give very different values."], "caution": "Some of these results are doubtful; see the notes after them.", "substrate": {"formula": "LaCuOS", "space_group": "P4/nmm", "lattice_lengths_A": [3.965, 3.965, 8.464], "face": "(101)", "cells_in_the_ending": 1, "outer_planes_before_relaxing": "S, CuO at 0.6 Å, La at 1.1 Å, La at 1.8 Å", "on_the_relaxed_bare_face": "each element's outermost atom lies at a depth of 0.0 Å for S, 0.3 Å for O, 0.8 Å for La and 0.8 Å for Cu", "hse06_gap_eV": 2.86, "r2scan_rvv10_gap_without_spin_orbit_coupling_eV": 1.91, "spin_orbit_coupling_included": true, "bare_ionisation_energy_eV": 5.22, "bare_electron_affinity_eV": 2.36}, "film": {"formula": "SrMg2Bi2", "space_group": "P-3m1", "lattice_lengths_A": [4.796, 4.796, 7.939], "face": "(0001)", "cells_in_the_ending": 1, "outer_planes_before_relaxing": "Mg, Bi at 1.0 Å, Sr at 3.0 Å", "on_the_relaxed_bare_face": "each element's outermost atom lies at a depth of 0.0 Å for Mg, 0.7 Å for Bi and 2.9 Å for Sr", "note": "The lattice lengths are the unstrained crystal's, and the bare levels the strained film's.", "hse06_gap_eV": 0.48, "r2scan_rvv10_gap_without_spin_orbit_coupling_eV": 1.14, "spin_orbit_coupling_included": true, "bare_ionisation_energy_eV": 2.97, "bare_electron_affinity_eV": 2.49}, "fit": "4 cells of SrMg₂Bi₂(0001) on 2 of LaCuOS(101), with [1-100] along [010], in 74.1 Å² and 156 atoms; the film is strained by −2.5% and −4.5% in the plane and +2.5% along its normal", "values": {"valence_offset_eV": 2.18, "conduction_offset_eV": -0.2, "work_of_separation_J_per_m2": 0.98, "shortest_distance_across_A": 1.99, "interface_dipole_eV": -0.07, "alignment": "straddling (type I), with the lower conduction edge in SrMg₂Bi₂ and the higher valence edge in SrMg₂Bi₂"}, "standard_errors": {"work_of_separation_J_per_m2": 0.01, "valence_offset_eV": 0.15, "conduction_offset_eV": 0.15, "interface_dipole_eV": 0.77, "shortest_distance_across_A": 0.02}, "definitions": {"valence_offset_eV": "The film's valence edge less the substrate's.", "conduction_offset_eV": "The film's conduction edge less the substrate's.", "work_of_separation_J_per_m2": "The energy to part the interface into two relaxed slabs, with the film still strained.", "shortest_distance_across_A": "The shortest distance between an atom of the substrate and one of the film.", "interface_dipole_eV": "How far joining raises the film's levels against the substrate's, from where a common vacuum level puts them.", "standard_errors": "Rough allowances for tied endings, a field in a slab, charge in r²SCAN's bands or a semimetal's gap on the k-mesh. They aren't statistical, and leave out the method's own error."}, "search": ["the learned potential PET-MAD, with D3's dispersion, relaxed 32 placings of 2 pairs of endings, and has a work of separation of 1.03 J/m² for this one", "LaCuOS ends, before relaxing and in one cell of its face, in S, CuO at 0.6 Å, La at 1.1 Å, La at 1.8 Å", "SrMg₂Bi₂ ends, before relaxing and in one cell of its face, in Mg, Bi at 1.0 Å, Sr at 3.0 Å"], "other_endings": ["in the same DFT with LaCuOS ending in La, CuO at 0.5 Å, S at 1.1 Å, S at 1.8 Å, which ranks 0.02 J/m² behind: valence offset +1.88 eV, conduction offset −0.49 eV, dipole +1.46 eV and work of separation 1.00 J/m², with a bare ionisation energy of 3.39 eV for LaCuOS and Mg–O nearest across (its joined cell's furthest atom, of Mg, moved 2.10 Å; less sure, for a rearranged joined cell)", "another pair of endings ties with the first, in this ranking or in the potential's alone, so its values could have come first"], "bonding": "shortest distance across 1.99 Å (Mg–O, the film's atom first); contacts within 1.17 times their covalent radii and 0.7 Å of both atoms' shortest: Mg–O 2.7 per nm² at 1.99–2.01 Å, Mg–S 2.7 per nm² at 2.47–2.56 Å, Bi–Cu 1.3 per nm² at 2.61 Å, Mg–Cu 2.7 per nm² at 2.82–2.84 Å, Bi–La 1.3 per nm² at 3.73 Å", "structure": {"cell_A": [[7.929, 0.0, 0.0], [0.0, 9.347, 0.0], [0.0, 0.0, 57.6]], "symbols": "S Cu O La La Cu O S S Cu O La La Cu O S S Cu O La La Cu O S S Cu O La La Cu O S S Cu O La La Cu O S S Cu O La La Cu O S S Cu O La La Cu O S S Cu O La La Cu O S S Cu O La La Cu O S S Cu O La La Cu O S S Cu O La La Cu O S S Cu O La La Cu O S Mg Bi Sr Bi Mg Mg Bi Sr Bi Mg Mg Bi Sr Bi Mg Mg Bi Sr Bi Mg Mg Bi Sr Bi Mg Mg Bi Sr Bi Mg Mg Bi Sr Bi Mg Mg Bi Sr Bi Mg Mg Bi Sr Bi Mg Mg Bi Sr Bi Mg Mg Bi Sr Bi Mg Mg Bi Sr Bi Mg", "substrate_atoms": 96, "positions_from_the_learned_potential_A": [[0.01, 1.3, 6.53], [1.99, 0.56, 7.3], [7.93, 4.82, 6.88], [1.98, 3.73, 7.34], [7.93, 6.77, 8.19], [0.0, 1.07, 8.89], [1.98, 5.68, 8.66], [1.99, 9.02, 9.43], [0.01, 3.1, 9.98], [1.98, 1.81, 10.52], [0.0, 6.44, 10.48], [1.98, 5.32, 11.05], [0.0, 8.44, 11.78], [0.0, 2.62, 12.31], [1.98, 7.29, 12.31], [1.98, 1.4, 12.88], [0.0, 4.68, 13.54], [1.98, 3.46, 14.11], [0.0, 8.13, 14.11], [1.98, 6.99, 14.64], [0.0, 0.78, 15.37], [0.0, 4.3, 15.9], [1.98, 8.98, 15.9], [1.98, 3.08, 16.47], [0.0, 6.36, 17.13], [1.98, 5.14, 17.7], [0.0, 0.47, 17.7], [1.98, 8.67, 18.24], [0.0, 2.46, 18.96], [0.0, 5.98, 19.49], [1.98, 1.31, 19.49], [1.98, 4.76, 20.06], [0.0, 8.04, 20.72], [1.98, 6.82, 21.29], [0.0, 2.15, 21.29], [1.98, 1.0, 21.83], [7.91, 4.1, 22.58], [0.01, 7.53, 23.0], [1.98, 2.99, 23.14], [2.0, 6.31, 23.62], [0.02, 0.45, 24.29], [1.93, 8.47, 24.47], [7.91, 3.79, 25.02], [1.97, 2.58, 25.41], [0.03, 5.8, 26.23], [0.09, 0.05, 26.79], [1.98, 4.5, 26.84], [2.03, 7.97, 26.74], [3.97, 1.3, 6.53], [5.95, 0.56, 7.3], [3.96, 4.82, 6.88], [5.94, 3.73, 7.34], [3.96, 6.77, 8.19], [3.97, 1.07, 8.89], [5.95, 5.68, 8.66], [5.95, 9.02, 9.43], [3.97, 3.1, 9.98], [5.95, 1.81, 10.52], [3.96, 6.44, 10.48], [5.94, 5.32, 11.05], [3.96, 8.44, 11.78], [3.96, 2.62, 12.31], [5.95, 7.29, 12.31], [5.95, 1.4, 12.88], [3.96, 4.68, 13.54], [5.95, 3.46, 14.11], [3.96, 8.13, 14.11], [5.95, 6.99, 14.64], [3.96, 0.78, 15.37], [3.96, 4.3, 15.9], [5.95, 8.98, 15.9], [5.95, 3.08, 16.47], [3.96, 6.36, 17.13], [5.95, 5.14, 17.7], [3.96, 0.47, 17.7], [5.95, 8.67, 18.24], [3.96, 2.46, 18.96], [3.96, 5.98, 19.49], [5.95, 1.31, 19.49], [5.95, 4.76, 20.06], [3.96, 8.04, 20.72], [5.95, 6.82, 21.29], [3.96, 2.15, 21.29], [5.95, 1.0, 21.83], [3.98, 4.1, 22.57], [3.98, 7.63, 23.04], [5.95, 2.96, 23.19], [5.94, 6.33, 23.63], [3.96, 0.45, 24.12], [6.06, 8.45, 24.52], [3.98, 3.76, 25.0], [5.95, 2.67, 25.54], [3.91, 5.74, 26.2], [4.0, 8.9, 26.16], [5.94, 4.78, 26.86], [6.0, 8.1, 26.8], [4.37, 2.93, 51.07], [5.67, 0.59, 50.35], [3.02, 0.59, 48.18], [4.33, 2.92, 46.1], [5.63, 0.59, 45.07], [4.35, 2.93, 43.12], [5.65, 0.59, 42.1], [3.01, 0.59, 40.03], [4.33, 2.92, 37.96], [5.63, 0.59, 36.94], [4.35, 2.93, 34.99], [5.65, 0.59, 33.96], [3.03, 0.58, 31.76], [4.35, 2.62, 29.42], [5.71, 0.14, 28.83], [4.37, 7.6, 51.07], [5.67, 5.26, 50.35], [3.02, 5.26, 48.18], [4.33, 7.6, 46.1], [5.63, 5.26, 45.07], [4.35, 7.6, 43.12], [5.65, 5.26, 42.1], [3.01, 5.26, 40.03], [4.33, 7.6, 37.96], [5.63, 5.26, 36.94], [4.35, 7.6, 34.99], [5.65, 5.26, 33.96], [3.02, 5.11, 31.91], [4.36, 7.31, 30.04], [5.78, 4.96, 28.84], [0.4, 5.26, 51.07], [1.7, 2.93, 50.35], [6.99, 2.93, 48.18], [0.37, 5.26, 46.1], [1.67, 2.92, 45.07], [0.38, 5.26, 43.12], [1.69, 2.93, 42.1], [6.97, 2.92, 40.03], [0.37, 5.26, 37.96], [1.67, 2.92, 36.94], [0.38, 5.26, 34.99], [1.69, 2.93, 33.96], [6.95, 2.95, 31.75], [0.33, 5.56, 29.97], [1.88, 3.71, 28.65], [0.4, 0.59, 51.07], [1.7, 7.6, 50.35], [6.99, 7.6, 48.18], [0.37, 0.59, 46.1], [1.67, 7.6, 45.07], [0.38, 0.59, 43.12], [1.69, 7.6, 42.1], [6.97, 7.6, 40.03], [0.37, 0.59, 37.96], [1.67, 7.6, 36.94], [0.38, 0.59, 34.99], [1.69, 7.6, 33.96], [6.96, 7.7, 31.97], [0.45, 1.12, 29.29], [1.74, 7.9, 29.14]], "relaxed_positions_A": [[0.01, 1.3, 6.53], [1.99, 0.56, 7.3], [7.93, 4.82, 6.88], [1.98, 3.73, 7.34], [7.93, 6.77, 8.19], [0.0, 1.07, 8.89], [1.98, 5.68, 8.66], [1.99, 9.02, 9.43], [0.01, 3.1, 9.98], [1.98, 1.81, 10.52], [0.0, 6.44, 10.48], [1.98, 5.32, 11.05], [0.0, 8.44, 11.78], [0.0, 2.62, 12.31], [1.98, 7.29, 12.31], [1.98, 1.4, 12.88], [0.0, 4.68, 13.54], [1.98, 3.46, 14.11], [0.0, 8.13, 14.11], [1.98, 6.99, 14.64], [0.0, 0.78, 15.37], [0.0, 4.3, 15.9], [1.98, 8.98, 15.9], [1.98, 3.08, 16.47], [0.0, 6.36, 17.13], [1.98, 5.14, 17.7], [0.0, 0.47, 17.7], [1.98, 8.67, 18.24], [0.0, 2.46, 18.96], [0.0, 5.98, 19.49], [1.98, 1.31, 19.49], [1.98, 4.76, 20.06], [0.0, 8.04, 20.72], [1.98, 6.82, 21.29], [0.0, 2.15, 21.29], [1.98, 1.0, 21.83], [7.92, 4.11, 22.6], [-0.0, 7.59, 23.03], [1.98, 3.0, 23.17], [2.0, 6.31, 23.63], [0.02, 0.43, 24.15], [1.9, 8.45, 24.53], [7.91, 3.78, 25.05], [1.97, 2.56, 25.43], [0.03, 5.77, 26.31], [0.04, -0.24, 27.37], [1.98, 4.46, 26.9], [1.99, 8.02, 26.8], [3.97, 1.3, 6.53], [5.95, 0.56, 7.3], [3.96, 4.82, 6.88], [5.94, 3.73, 7.34], [3.96, 6.77, 8.19], [3.97, 1.07, 8.89], [5.95, 5.68, 8.66], [5.95, 9.02, 9.43], [3.97, 3.1, 9.98], [5.95, 1.81, 10.52], [3.96, 6.44, 10.48], [5.94, 5.32, 11.05], [3.96, 8.44, 11.78], [3.96, 2.62, 12.31], [5.95, 7.29, 12.31], [5.95, 1.4, 12.88], [3.96, 4.68, 13.54], [5.95, 3.46, 14.11], [3.96, 8.13, 14.11], [5.95, 6.99, 14.64], [3.96, 0.78, 15.37], [3.96, 4.3, 15.9], [5.95, 8.98, 15.9], [5.95, 3.08, 16.47], [3.96, 6.36, 17.13], [5.95, 5.14, 17.7], [3.96, 0.47, 17.7], [5.95, 8.67, 18.24], [3.96, 2.46, 18.96], [3.96, 5.98, 19.49], [5.95, 1.31, 19.49], [5.95, 4.76, 20.06], [3.96, 8.04, 20.72], [5.95, 6.82, 21.29], [3.96, 2.15, 21.29], [5.95, 1.0, 21.83], [3.98, 4.11, 22.59], [3.98, 7.64, 23.09], [5.95, 2.98, 23.2], [5.93, 6.33, 23.64], [3.96, 0.45, 24.16], [6.07, 8.45, 24.59], [3.98, 3.76, 25.04], [5.95, 2.65, 25.53], [3.91, 5.72, 26.28], [3.98, 8.92, 26.24], [5.93, 4.75, 26.93], [5.99, 8.13, 26.84], [4.36, 2.92, 51.18], [5.66, 0.58, 50.46], [3.01, 0.58, 48.29], [4.32, 2.92, 46.2], [5.62, 0.58, 45.18], [4.34, 2.92, 43.23], [5.64, 0.58, 42.21], [3.0, 0.58, 40.14], [4.32, 2.92, 38.07], [5.62, 0.58, 37.05], [4.34, 2.92, 35.1], [5.64, 0.58, 34.07], [3.04, 0.55, 31.95], [4.33, 2.63, 29.59], [5.68, 0.18, 28.96], [4.36, 7.59, 51.18], [5.66, 5.26, 50.46], [3.01, 5.26, 48.29], [4.32, 7.59, 46.2], [5.62, 5.25, 45.18], [4.34, 7.59, 43.23], [5.64, 5.26, 42.21], [3.0, 5.26, 40.14], [4.32, 7.59, 38.07], [5.62, 5.25, 37.05], [4.34, 7.59, 35.1], [5.64, 5.26, 34.07], [2.99, 5.16, 32.03], [4.38, 7.29, 30.06], [5.78, 4.93, 28.92], [0.39, 5.26, 51.18], [1.69, 2.92, 50.46], [6.98, 2.92, 48.29], [0.35, 5.26, 46.2], [1.66, 2.92, 45.18], [0.37, 5.26, 43.23], [1.68, 2.92, 42.21], [6.96, 2.92, 40.14], [0.35, 5.26, 38.07], [1.66, 2.92, 37.05], [0.37, 5.26, 35.1], [1.68, 2.92, 34.07], [6.93, 2.99, 31.94], [0.33, 5.54, 30.02], [1.87, 3.66, 28.73], [0.39, 0.58, 51.18], [1.69, 7.59, 50.46], [6.98, 7.59, 48.29], [0.35, 0.58, 46.2], [1.66, 7.59, 45.18], [0.37, 0.58, 43.23], [1.68, 7.59, 42.21], [6.96, 7.59, 40.14], [0.35, 0.58, 38.07], [1.66, 7.59, 37.05], [0.37, 0.58, 35.1], [1.68, 7.59, 34.07], [6.94, 7.66, 32.08], [0.45, 1.11, 29.57], [1.77, 7.89, 29.25]], "largest_force_eV_per_A": 0.062}, "notes_on_the_results": {"warnings": ["The comparison with measurements had no search of the whole zone, and took every spin–orbit shift from r²SCAN, so it doesn't test how the edges of SrMg₂Bi₂ are found here."]}, "run_times": ["structure search with the learned potential PET-MAD and D3 (156 atoms): 322 s on 16 vCPUs (AMD EPYC).", "r²SCAN+rVV10 potentials and edges of a bulk crystal in our DFT code, 2 runs (5 to 8 atoms): 4 to 5 s each on 16 vCPUs (AMD EPYC).", "HSE06 band edges of a bulk crystal in our DFT code, 2 runs (5 to 8 atoms): 9 to 10 s each on 16 vCPUs (AMD EPYC).", "r²SCAN+rVV10 relaxation of a slab in our DFT code, 5 runs (60 to 156 atoms): 52 to 694 s each on 16 vCPUs (Intel Xeon).", "r²SCAN+rVV10 single point of a slab in our DFT code, 5 runs (60 to 156 atoms): 57 to 810 s each on 16 vCPUs (Intel Xeon).", "HSE06 band edges of LaCuOS, at listed points and over the zone, in our DFT code (8 atoms): 12 s on 16 vCPUs (Intel Xeon).", "HSE06 band edges of SrMg₂Bi₂, at listed points and over the zone, in our DFT code (5 atoms): 22 s on 16 vCPUs (Intel Xeon).", "HSE06 band edges of SrMg₂Bi₂ over the zone, without and with spin–orbit coupling, each started from r²SCAN, in our DFT code (5 atoms): 219 s on 16 vCPUs (Intel Xeon)."]}